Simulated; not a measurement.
{"subject": "Diffusion of Te along the Σ5 (310)[001] symmetric tilt boundary of Ag (fcc)", "series": ["Solutes and the host's own atoms diffusing along the Σ5 (310)[001] symmetric tilt boundary of Ag (fcc), in which the moving element changes", "Diffusion of Te along grain boundaries of Ag (fcc), in which the boundary changes", "Diffusion of Te along the Σ5 (310)[001] symmetric tilt boundary of metals, in which the host changes"], "method": "Plane-wave PAW r²SCAN, at a cutoff of 420 eV, with no spin–orbit coupling, zero-point energy, tunnelling or entropy. The periodic cell has 160 sites and one defect, 10.5 Å from its images. Its size is fixed, as are the atoms at its second boundary, 13.4 Å away. The perfect crystal's cell has 108 sites, and meshes that are about as dense. A learned potential proposed the defect's forms and the hops between them, some of several atoms at once, within about 4.5 Å of the boundary. An optimiser of ours then relaxed on r²SCAN's forces the forms that might be lowest, and the forms and saddles of the lowest routes, aiming at 0.03 eV/Å, on 4 k-points and with a Gaussian smearing of 0.25 eV. Those runs had no spin. Hops in which atoms pass from site to site in a ring round the cell were left out. Each relaxed hop was traced from end to end, in steps that move no atom by more than about 1 Å, so a short one may have no points but its ends and its top. No frequencies were calculated. Each energy is a single point on 19 k-points, with a search for lower electronic states, extrapolated from a smearing of 0.15 eV. There the program solves a few k-points and interpolates to the rest, and the search's trials take a coarser mesh. The other methods are such single points on r²SCAN's deciding structures, on 19 k-points, scaled to their own volume of Ag: PBEsol (330 eV, lengths × 0.9869) and RPBE (330 eV, lengths × 1.0255). Lengths, charges and moments are r²SCAN's. A route is a chain of hops that carries Te on without end, at least partly along the named direction, and its migration barrier is its highest point over that defect's lowest form. A guest and its vacancy or extra atom travel together, within about half the cell's width, so routes on which they part are left out. Each activation energy counts from the lowest state in its own cell, so where the boundary binds the mover it can have a higher one than the crystal and still carry more. An activation energy adds the cost of forming that defect from the lowest state of Te in the same cell, with the host's atoms taken from or given to the perfect crystal.", "known_errors": "In random cases without a gap, a second search, twice as hard and on another potential, changed the easiest direction's value by 0.03 eV on average (2% of the mean value), and by over 0.1 eV in 4 of 32, and the other direction's by 0.02 eV on average (1% of the mean value), and by over 0.1 eV in 3 of 32. In tests, mostly of metals' grain boundaries, a new search in a cell of about twice the area changed the easiest direction's value by 0.15 eV on average (8% of the mean value), and by over 0.1 eV in 7 of 12, and the other direction's by 0.13 eV on average (6% of the mean value), and by over 0.1 eV in 3 of 11. One ordered boundary or interface at 0 K isn't a real one, which is more disordered and has many routes.", "lab_check": "This sort missed its lab check, of activation energies in metals. Differences between guests in one metal were off by 0.41 eV, or 148% of their measured size. Differences between metals' self-diffusion were off by 0.50 eV, or 54% of their measured size. Most guests' measurements are of the triple product, which includes segregation, and were compared with the route's top over the guest in the perfect crystal. The median of three of our higher-energy boundaries stood for a polycrystal. Each was taken in its easiest direction, though a real polycrystal needs the harder ones too.", "clean_boundary": {"method": "r²SCAN", "crystal": "fcc", "sigma": 5, "disorientation_deg": 36.87, "energy_J_m2": 0.552, "excess_volume_A": 0.39, "work_of_separation_J_m2": 1.64, "roomiest_hole_radius_A": 2.33, "roomiest_hole_radius_in_the_bulk_A": 2.05, "repeat_in_coincidence_cells": 1, "found_by": "A search of 2,665 trials on interatomic potentials, ranked by the learned PET-MAD, varied the grains' slide, the boundary's number of atoms and its repeat, at the crystal's composition. r²SCAN relaxed the lowest candidates, and this is the lowest of those that ended soundly, or the simplest that ties with it."}, "in_the_perfect_crystal": [{"defect": "Te on a site", "searched": {"PET-MAD": {"starts": 5, "forms": 1}, "r²SCAN": {"forms": 1}}, "forms": [{"form": "A", "Te": {"neighbours_A": {"Ag": [2.98, 2.98, 2.98, 2.98, 2.98, 2.99, 2.99, 2.99, 2.99, 2.99, 2.99, 2.99]}, "next_atom_beyond_those_A": 4.13, "Voronoi_volume_A3": 18.8, "from_the_nearest_Ag_site_A": 0.0, "Bader_charge_e": -0.19}, "over_the_lowest_form_eV": {"r²SCAN": 0.0}}], "lowest_form_over_the_lowest_state_of_Te_here_eV": {"r²SCAN": 0.0, "PBEsol": 0.0, "RPBE": 0.0}}, {"defect": "Te in place of Ag, with one Ag vacancy", "searched": {"PET-MAD": {"starts": 20, "forms": 6, "paths": 9}, "r²SCAN": {"forms": 2, "paths": 2, "further_tops_looked_at": 2}}, "forms": [{"form": "A", "Te": {"neighbours_A": {"Ag": [2.89, 2.89, 2.89, 2.89, 2.98, 2.99, 3.07, 3.08, 3.08, 3.08, 3.13]}, "next_atom_beyond_those_A": 3.94, "Voronoi_volume_A3": 20.6, "from_the_nearest_Ag_site_A": 0.22, "Bader_charge_e": -0.2}, "emptiest_Ag_site_before_it_was_emptied": {"neighbours_A": {"Ag": [2.9, 2.9, 2.9, 2.9, 2.9, 2.9, 2.9, 2.9, 2.9, 2.9, 2.9, 2.9]}, "next_atom_beyond_those_A": 4.11, "Voronoi_volume_A3": 17.3}, "nearest_atom_to_that_site_now_A": 2.68, "Te_to_that_A": 2.68, "over_the_lowest_form_eV": {"r²SCAN": 0.0}}, {"form": "B", "Te": {"neighbours_A": {"Ag": [2.97, 2.98, 2.98, 2.98, 2.98, 2.98, 2.99, 2.99, 2.99, 2.99, 3.0, 3.01]}, "next_atom_beyond_those_A": 4.11, "Voronoi_volume_A3": 18.8, "from_the_nearest_Ag_site_A": 0.01, "Bader_charge_e": -0.19}, "emptiest_Ag_site_before_it_was_emptied": {"neighbours_A": {"Ag": [2.9, 2.9, 2.9, 2.9, 2.9, 2.9, 2.9, 2.9, 2.9, 2.9, 2.9, 2.9]}, "next_atom_beyond_those_A": 4.11, "Voronoi_volume_A3": 17.3}, "nearest_atom_to_that_site_now_A": 2.8, "Te_to_that_A": 5.02, "over_the_lowest_form_eV": {"r²SCAN": 0.32}}], "lowest_form_over_the_lowest_state_of_Te_here_eV": {"r²SCAN": 0.53, "PBEsol": 0.69, "RPBE": 0.41}, "main_hops": [{"hop": 1, "between_forms": ["A", "A"], "atoms_that_move_A": [["Te", 2.46]], "Te_at_the_top": {"neighbours_A": {"Ag": [2.75, 2.75, 2.75, 2.75, 3.2, 3.21, 3.21, 3.21]}, "next_atom_beyond_those_A": 3.82, "Voronoi_volume_A3": 23.0, "Bader_charge_e": -0.21}, "top_over_its_two_ends_eV": {"r²SCAN": [0.37, 0.37]}, "top_over_the_lowest_form_eV": {"r²SCAN": 0.37}}, {"hop": 2, "between_forms": ["A", "B"], "atoms_that_move_A": [["Ag", 2.77]], "Ag_at_the_top": {"neighbours_A": {"Ag": [2.68, 2.69, 2.69, 2.7]}, "next_atom_beyond_those_A": 3.07, "Voronoi_volume_A3": 21.9, "Bader_charge_e": 0.03}, "top_over_its_two_ends_eV": {"r²SCAN": [0.67, 0.35]}, "top_over_the_lowest_form_eV": {"r²SCAN": 0.67}}], "lowest_route_in_any_direction": {"hops_in_a_repeat": 7, "repeat_A": 2.9, "highest_hop": 2, "migration_barrier_eV": {"r²SCAN": 0.67, "PBEsol": 0.77, "RPBE": 0.57}}}, {"defect": "Te as an interstitial, or on a site beside an interstitial Ag atom", "not_calculated": "The learned potential put this defect's forms, and any routes that it found, over 1 eV above another's."}], "at_the_boundary": [{"defect": "Te on a site", "searched": {"PET-MAD": {"starts": 24, "forms": 8}, "r²SCAN": {"forms": 2}}, "forms": [{"form": "A", "Te": {"height_A": 0.01, "neighbours_A": {"Ag": [3.01, 3.01, 3.01, 3.01, 3.08, 3.09, 3.31, 3.34, 3.36, 3.37, 3.38, 3.39, 3.45, 3.46]}, "next_atom_beyond_those_A": 4.07, "Voronoi_volume_A3": 22.8, "from_the_nearest_Ag_site_A": 0.15, "Bader_charge_e": -0.23}, "over_the_lowest_form_eV": {"r²SCAN": 0.0}}, {"form": "B", "Te": {"height_A": 1.26, "neighbours_A": {"Ag": [2.69, 2.83, 2.88, 2.89, 3.0, 3.05, 3.05, 3.16, 3.18, 3.19]}, "next_atom_beyond_those_A": 3.97, "Voronoi_volume_A3": 20.7, "from_the_nearest_Ag_site_A": 0.17, "Bader_charge_e": -0.23}, "over_the_lowest_form_eV": {"r²SCAN": 0.08}}], "lowest_form_over_the_lowest_state_of_Te_here_eV": {"r²SCAN": 0.0, "PBEsol": 0.0, "RPBE": 0.0}}, {"defect": "Te in place of Ag, with one Ag vacancy", "searched": {"PET-MAD": {"starts": 173, "forms": 139, "paths": 252}, "r²SCAN": {"forms": 14, "paths": 14, "further_tops_looked_at": 11}}, "forms": [{"form": "A", "Te": {"height_A": 0.61, "neighbours_A": {"Ag": [2.9, 2.91, 2.99, 2.99, 3.19, 3.21, 3.22, 3.23, 3.49]}, "next_atom_beyond_those_A": 3.75, "Voronoi_volume_A3": 24.8, "from_the_nearest_Ag_site_A": 0.74, "Bader_charge_e": -0.29}, "emptiest_Ag_site_before_it_was_emptied": {"height_A": 1.32, "neighbours_A": {"Ag": [2.65, 2.78, 2.81, 2.81, 2.81, 2.9, 2.9, 2.91, 3.03, 3.03]}, "next_atom_beyond_those_A": 3.94, "Voronoi_volume_A3": 18.1}, "nearest_atom_to_that_site_now_A": 1.94, "Te_to_that_A": 1.94, "over_the_lowest_form_eV": {"r²SCAN": 0.0}}, {"form": "B", "Te": {"height_A": 0.26, "neighbours_A": {"Ag": [2.88, 3.0, 3.0, 3.05, 3.07, 3.14, 3.17, 3.32, 3.37, 3.48, 3.49, 3.65, 3.67]}, "next_atom_beyond_those_A": 3.9, "Voronoi_volume_A3": 23.6, "from_the_nearest_Ag_site_A": 0.37, "Bader_charge_e": -0.26}, "emptiest_Ag_site_before_it_was_emptied": {"height_A": 1.32, "neighbours_A": {"Ag": [2.65, 2.78, 2.81, 2.81, 2.81, 2.9, 2.9, 2.91, 3.03, 3.03]}, "next_atom_beyond_those_A": 3.94, "Voronoi_volume_A3": 18.1}, "nearest_atom_to_that_site_now_A": 2.37, "Te_to_that_A": 2.69, "over_the_lowest_form_eV": {"r²SCAN": 0.21}}, {"form": "C", "Te": {"height_A": 1.27, "neighbours_A": {"Ag": [2.69, 2.83, 2.83, 2.9, 2.98, 3.01, 3.1, 3.1, 3.15, 3.24]}, "next_atom_beyond_those_A": 3.98, "Voronoi_volume_A3": 20.6, "from_the_nearest_Ag_site_A": 0.15, "Bader_charge_e": -0.23}, "emptiest_Ag_site_before_it_was_emptied": {"height_A": 1.32, "neighbours_A": {"Ag": [2.65, 2.78, 2.81, 2.81, 2.81, 2.9, 2.9, 2.91, 3.03, 3.03]}, "next_atom_beyond_those_A": 3.94, "Voronoi_volume_A3": 18.1}, "nearest_atom_to_that_site_now_A": 2.31, "Te_to_that_A": 4.04, "over_the_lowest_form_eV": {"r²SCAN": 0.46}}, {"form": "D", "Te": {"height_A": 1.25, "neighbours_A": {"Ag": [2.69, 2.81, 2.88, 2.88, 3.0, 3.05, 3.09, 3.17, 3.19]}, "next_atom_beyond_those_A": 3.93, "Voronoi_volume_A3": 23.3, "from_the_nearest_Ag_site_A": 0.21, "Bader_charge_e": -0.23}, "emptiest_Ag_site_before_it_was_emptied": {"height_A": 0.0, "neighbours_A": {"Ag": [2.95, 2.95, 3.03, 3.03, 3.03, 3.03, 3.26, 3.26, 3.27, 3.27, 3.27, 3.27, 3.32, 3.32]}, "next_atom_beyond_those_A": 4.11, "Voronoi_volume_A3": 21.5}, "nearest_atom_to_that_site_now_A": 2.86, "Te_to_that_A": 2.86, "over_the_lowest_form_eV": {"r²SCAN": 0.54}}, {"form": "E", "Te": {"height_A": 0.0, "neighbours_A": {"Ag": [2.84, 2.84, 2.88, 2.89, 2.93, 2.93, 3.09, 3.11, 3.11]}, "next_atom_beyond_those_A": 4.0, "Voronoi_volume_A3": 22.7, "from_the_nearest_Ag_site_A": 0.17, "Bader_charge_e": -0.26}, "emptiest_Ag_site_before_it_was_emptied": {"height_A": 0.0, "neighbours_A": {"Ag": [2.95, 2.95, 3.03, 3.03, 3.03, 3.03, 3.26, 3.26, 3.27, 3.27, 3.27, 3.27, 3.32, 3.32]}, "next_atom_beyond_those_A": 4.11, "Voronoi_volume_A3": 21.5}, "nearest_atom_to_that_site_now_A": 2.79, "Te_to_that_A": 2.79, "over_the_lowest_form_eV": {"r²SCAN": 0.61}}, {"form": "F", "Te": {"height_A": 0.6, "neighbours_A": {"Ag": [2.73, 2.74, 2.76, 2.83, 2.83, 3.01, 3.14, 3.14]}, "next_atom_beyond_those_A": 3.77, "Voronoi_volume_A3": 21.8, "from_the_nearest_Ag_site_A": 2.11, "Bader_charge_e": -0.21}, "emptiest_Ag_site_before_it_was_emptied": {"height_A": 1.32, "neighbours_A": {"Ag": [2.65, 2.78, 2.81, 2.81, 2.81, 2.9, 2.9, 2.91, 3.03, 3.03]}, "next_atom_beyond_those_A": 3.94, "Voronoi_volume_A3": 18.1}, "nearest_atom_to_that_site_now_A": 2.2, "Te_to_that_A": 2.2, "over_the_lowest_form_eV": {"r²SCAN": 0.68}}, {"form": "G", "Te": {"height_A": 0.0, "neighbours_A": {"Ag": [2.85, 2.85, 2.86, 2.86, 2.9, 2.91, 3.04, 3.04, 3.12, 3.13]}, "next_atom_beyond_those_A": 4.03, "Voronoi_volume_A3": 19.6, "from_the_nearest_Ag_site_A": 0.06, "Bader_charge_e": -0.25}, "emptiest_Ag_site_before_it_was_emptied": {"height_A": 0.0, "neighbours_A": {"Ag": [2.77, 2.77, 2.8, 2.8, 2.8, 2.8, 2.91, 2.91, 2.95, 2.95]}, "next_atom_beyond_those_A": 3.98, "Voronoi_volume_A3": 17.5}, "nearest_atom_to_that_site_now_A": 2.6, "Te_to_that_A": 4.09, "over_the_lowest_form_eV": {"r²SCAN": 0.7}}], "lowest_form_over_the_lowest_state_of_Te_here_eV": {"r²SCAN": 0.21, "PBEsol": 0.33, "RPBE": 0.17}, "main_hops": [{"hop": 1, "between_forms": ["one that isn't listed", "one that isn't listed"], "atoms_that_move_A": [["Ag", 2.61]], "Ag_at_the_top": {"height_A": 0.67, "neighbours_A": {"Ag": [2.73, 2.78, 2.8, 2.84], "Te": [2.85]}, "next_atom_beyond_those_A": 3.27, "Voronoi_volume_A3": 22.9, "Bader_charge_e": 0.06}, "top_over_the_lowest_form_eV": {"r²SCAN": 0.68}}, {"hop": 2, "between_forms": ["D", "B"], "atoms_that_move_A": [["Te", 2.53]], "Te_at_the_top": {"height_A": 0.96, "neighbours_A": {"Ag": [2.66, 2.76, 2.77, 3.01]}, "next_atom_beyond_those_A": 3.41, "Voronoi_volume_A3": 25.8, "Bader_charge_e": -0.26}, "top_over_its_two_ends_eV": {"r²SCAN": [0.16, 0.49]}, "top_over_the_lowest_form_eV": {"r²SCAN": 0.69}}, {"hop": 3, "between_forms": ["C", "one that isn't listed"], "atoms_that_move_A": [["Ag", 2.97]], "Ag_at_the_top": {"height_A": 1.18, "neighbours_A": {"Ag": [2.71, 2.73, 2.74, 2.82, 3.12, 3.25, 3.33], "Te": [3.09]}, "next_atom_beyond_those_A": 3.48, "Voronoi_volume_A3": 22.2, "Bader_charge_e": 0.03}, "top_over_the_lowest_form_eV": {"r²SCAN": 0.73}}, {"hop": 4, "between_forms": ["C", "F"], "atoms_that_move_A": [["Te", 2.12]], "Te_at_the_top": {"height_A": 0.83, "neighbours_A": {"Ag": [2.69, 2.71, 2.73, 2.76]}, "next_atom_beyond_those_A": 3.07, "Voronoi_volume_A3": 22.2, "Bader_charge_e": -0.22}, "top_over_its_two_ends_eV": {"r²SCAN": [0.3, 0.07]}, "top_over_the_lowest_form_eV": {"r²SCAN": 0.76}}, {"hop": 5, "between_forms": ["one that isn't listed", "one that isn't listed"], "atoms_that_move_A": [["Ag", 2.59]], "Ag_at_the_top": {"height_A": 1.06, "neighbours_A": {"Ag": [2.66, 2.77, 2.81, 2.95], "Te": [2.84]}, "next_atom_beyond_those_A": 3.3, "Voronoi_volume_A3": 22.5, "Bader_charge_e": 0.04}, "top_over_the_lowest_form_eV": {"r²SCAN": 0.77}}, {"hop": 6, "between_forms": ["one that isn't listed", "one that isn't listed"], "atoms_that_move_A": [["Ag", 2.73]], "Ag_at_the_top": {"height_A": 2.0, "neighbours_A": {"Ag": [2.66, 2.71, 2.84, 2.84, 2.91, 2.94, 3.03, 3.32]}, "next_atom_beyond_those_A": 3.55, "Voronoi_volume_A3": 21.8, "Bader_charge_e": 0.01}, "top_over_the_lowest_form_eV": {"r²SCAN": 0.79}}, {"hop": 7, "between_forms": ["E", "G"], "atoms_that_move_A": [["Ag", 2.95]], "Ag_at_the_top": {"height_A": 0.01, "neighbours_A": {"Ag": [2.71, 2.71, 2.89, 2.9, 2.91, 2.97, 2.98]}, "next_atom_beyond_those_A": 3.52, "Voronoi_volume_A3": 23.4, "Bader_charge_e": 0.02}, "top_over_its_two_ends_eV": {"r²SCAN": [0.26, 0.17]}, "top_over_the_lowest_form_eV": {"r²SCAN": 0.87}}], "lowest_route_along_[001]": {"hops_in_a_repeat": 6, "repeat_A": {"[001]": 4.1, "[1-30]": 0.0}, "highest_hop": 4, "migration_barrier_eV": {"r²SCAN": 0.76, "PBEsol": 0.84, "RPBE": 0.56}}, "lowest_route_along_[1-30]": {"hops_in_a_repeat": 13, "repeat_A": {"[001]": 0.0, "[1-30]": 6.49}, "highest_hop": 7, "migration_barrier_eV": {"r²SCAN": 0.87, "PBEsol": 0.97, "RPBE": 0.63}}}, {"defect": "Te as an interstitial, or on a site beside an interstitial Ag atom", "searched": {"PET-MAD": {"starts": 138, "forms": 69, "paths": 1110}, "r²SCAN": {"forms": 12, "paths": 9, "further_tops_looked_at": 31}}, "forms": [{"form": "A", "Te": {"height_A": 0.13, "neighbours_A": {"Ag": [2.99, 3.01, 3.02, 3.02, 3.15, 3.15, 3.16, 3.32, 3.35, 3.36, 3.42, 3.54, 3.55, 3.65]}, "next_atom_beyond_those_A": 3.91, "Voronoi_volume_A3": 23.2, "from_the_nearest_Ag_site_A": 0.25, "Bader_charge_e": -0.23}, "Ag_atom_farthest_off_a_site": {"height_A": 0.2, "neighbours_A": {"Ag": [2.65, 2.65, 2.72, 2.72, 2.73, 2.73, 2.74, 2.93, 2.95, 2.95]}, "next_atom_beyond_those_A": 3.49, "Voronoi_volume_A3": 16.1, "from_the_nearest_Ag_site_A": 2.14}, "Te_to_that_A": 4.58, "host_atoms_well_off_their_sites": 1, "over_the_lowest_form_eV": {"r²SCAN": 0.0}}, {"form": "B", "Te": {"height_A": 0.04, "neighbours_A": {"Ag": [2.96, 2.97, 2.99, 3.01, 3.03, 3.08, 3.25, 3.3, 3.33, 3.37, 3.41, 3.41, 3.47, 3.51]}, "next_atom_beyond_those_A": 4.09, "Voronoi_volume_A3": 22.3, "from_the_nearest_Ag_site_A": 0.13, "Bader_charge_e": -0.22}, "Ag_atom_farthest_off_a_site": {"height_A": 0.03, "neighbours_A": {"Ag": [2.66, 2.66, 2.67, 2.7, 2.7, 2.7, 2.71, 2.86, 2.96, 3.16, 3.25]}, "next_atom_beyond_those_A": 4.3, "Voronoi_volume_A3": 15.7, "from_the_nearest_Ag_site_A": 2.18}, "Te_to_that_A": 4.82, "host_atoms_well_off_their_sites": 1, "over_the_lowest_form_eV": {"r²SCAN": 0.07}}, {"form": "C", "Te": {"height_A": 2.34, "neighbours_A": {"Ag": [2.82, 2.82, 2.92, 2.94, 2.97, 2.98, 3.05, 3.11, 3.12, 3.13, 3.41, 3.56]}, "next_atom_beyond_those_A": 4.05, "Voronoi_volume_A3": 20.1, "from_the_nearest_Ag_site_A": 0.11, "Bader_charge_e": -0.2}, "Ag_atom_farthest_off_a_site": {"height_A": 0.18, "neighbours_A": {"Ag": [2.65, 2.66, 2.68, 2.7, 2.71, 2.72, 2.76, 2.9, 2.97, 2.99, 3.44]}, "next_atom_beyond_those_A": 4.18, "Voronoi_volume_A3": 15.9, "from_the_nearest_Ag_site_A": 2.15}, "Te_to_that_A": 4.8, "host_atoms_well_off_their_sites": 1, "over_the_lowest_form_eV": {"r²SCAN": 0.44}}, {"form": "D", "Te": {"height_A": 1.73, "neighbours_A": {"Ag": [2.79, 2.88, 2.88, 2.9, 2.94, 2.97, 3.03, 3.09, 3.11, 3.26, 3.27]}, "next_atom_beyond_those_A": 3.63, "Voronoi_volume_A3": 20.0, "from_the_nearest_Ag_site_A": 0.2, "Bader_charge_e": -0.19}, "Ag_atom_farthest_off_a_site": {"height_A": 0.18, "neighbours_A": {"Ag": [2.63, 2.66, 2.71, 2.71, 2.73, 2.73, 2.74, 2.92, 2.94, 2.97]}, "next_atom_beyond_those_A": 3.5, "Voronoi_volume_A3": 15.9, "from_the_nearest_Ag_site_A": 2.2}, "Te_to_that_A": 4.75, "host_atoms_well_off_their_sites": 1, "over_the_lowest_form_eV": {"r²SCAN": 0.44}}, {"form": "E", "Te": {"height_A": 2.04, "neighbours_A": {"Ag": [2.73, 2.77, 2.86, 2.91, 2.93, 2.99, 3.02, 3.07, 3.19]}, "next_atom_beyond_those_A": 3.6, "Voronoi_volume_A3": 20.5, "from_the_nearest_Ag_site_A": 1.41, "Bader_charge_e": -0.21}, "Ag_atom_farthest_off_a_site": {"height_A": 1.79, "neighbours_A": {"Ag": [2.73, 2.77, 2.78, 2.78, 2.78, 2.79, 2.98, 3.16, 3.33, 3.36], "Te": [2.93]}, "next_atom_beyond_those_A": 3.86, "Voronoi_volume_A3": 18.5, "from_the_nearest_Ag_site_A": 1.54}, "Te_to_that_A": 2.93, "host_atoms_well_off_their_sites": 3, "over_the_lowest_form_eV": {"r²SCAN": 0.44}}, {"form": "F", "Te": {"height_A": 1.79, "neighbours_A": {"Ag": [2.75, 2.76, 2.78, 2.81, 2.88, 2.88, 2.94, 3.19, 3.24, 3.26]}, "next_atom_beyond_those_A": 3.76, "Voronoi_volume_A3": 19.2, "from_the_nearest_Ag_site_A": 0.92, "Bader_charge_e": -0.18}, "Ag_atom_farthest_off_a_site": {"height_A": 0.36, "neighbours_A": {"Ag": [2.69, 2.71, 2.71, 2.77, 2.8, 2.8, 2.89, 2.97, 2.97], "Te": [2.78]}, "next_atom_beyond_those_A": 3.72, "Voronoi_volume_A3": 16.8, "from_the_nearest_Ag_site_A": 2.06}, "Te_to_that_A": 2.78, "host_atoms_well_off_their_sites": 1, "over_the_lowest_form_eV": {"r²SCAN": 0.53}}, {"form": "G", "Te": {"height_A": 1.05, "neighbours_A": {"Ag": [2.86, 2.86, 2.87, 2.9, 2.94, 3.04, 3.18, 3.18, 3.22, 3.31, 3.42, 3.43, 3.55]}, "next_atom_beyond_those_A": 4.05, "Voronoi_volume_A3": 20.6, "from_the_nearest_Ag_site_A": 1.18, "Bader_charge_e": -0.2}, "Ag_atom_farthest_off_a_site": {"height_A": 1.83, "neighbours_A": {"Ag": [2.73, 2.74, 2.77, 2.77, 2.78, 2.8, 2.81, 3.04, 3.07, 3.19, 3.22]}, "next_atom_beyond_those_A": 3.9, "Voronoi_volume_A3": 17.8, "from_the_nearest_Ag_site_A": 1.6}, "Te_to_that_A": 4.61, "host_atoms_well_off_their_sites": 3, "over_the_lowest_form_eV": {"r²SCAN": 0.57}}, {"form": "H", "Te": {"height_A": 1.19, "neighbours_A": {"Ag": [2.74, 2.78, 2.88, 2.91, 2.91, 3.0, 3.02, 3.05]}, "next_atom_beyond_those_A": 3.54, "Voronoi_volume_A3": 21.1, "from_the_nearest_Ag_site_A": 0.82, "Bader_charge_e": -0.23}, "Ag_atom_farthest_off_a_site": {"height_A": 0.43, "neighbours_A": {"Ag": [2.66, 2.7, 2.75, 2.79, 2.81, 2.82, 2.85, 2.93, 3.16], "Te": [2.91]}, "next_atom_beyond_those_A": 3.79, "Voronoi_volume_A3": 17.4, "from_the_nearest_Ag_site_A": 2.13}, "Te_to_that_A": 2.91, "host_atoms_well_off_their_sites": 4, "over_the_lowest_form_eV": {"r²SCAN": 0.6}}], "lowest_form_over_the_lowest_state_of_Te_here_eV": {"r²SCAN": 0.24, "PBEsol": 0.3, "RPBE": 0.25}, "main_hops": [{"hop": 1, "between_forms": ["C", "C"], "atoms_that_move_A": [["Ag", 2.04], ["Ag", 2.04]], "Ag_at_the_top": {"height_A": 0.66, "neighbours_A": {"Ag": [2.67, 2.69, 2.7, 2.73, 2.82, 2.84, 2.88, 2.98, 3.08, 3.33]}, "next_atom_beyond_those_A": 3.61, "Voronoi_volume_A3": 17.9, "Bader_charge_e": -0.02}, "top_over_its_two_ends_eV": {"r²SCAN": [0.08, 0.08]}, "top_over_the_lowest_form_eV": {"r²SCAN": 0.52}}, {"hop": 2, "between_forms": ["F", "E"], "atoms_that_move_A": [["Ag", 1.54], ["Ag", 1.54], ["Te", 0.97]], "Te_at_the_top": {"height_A": 1.95, "neighbours_A": {"Ag": [2.77, 2.79, 2.87, 2.89, 2.92, 2.93, 2.94, 3.1, 3.37, 3.45]}, "next_atom_beyond_those_A": 3.81, "Voronoi_volume_A3": 20.4, "Bader_charge_e": -0.21}, "top_over_its_two_ends_eV": {"r²SCAN": [0.01, 0.1]}, "top_over_the_lowest_form_eV": {"r²SCAN": 0.54}}, {"hop": 3, "between_forms": ["C", "E"], "atoms_that_move_A": [["Ag", 1.63], ["Ag", 1.43], ["Te", 1.33], ["Ag", 1.05], ["Ag", 0.88]], "Te_at_the_top": {"height_A": 2.02, "neighbours_A": {"Ag": [2.76, 2.77, 2.81, 2.84, 2.86, 2.89, 2.96, 3.21, 3.26]}, "next_atom_beyond_those_A": 3.53, "Voronoi_volume_A3": 19.8, "Bader_charge_e": -0.19}, "top_over_its_two_ends_eV": {"r²SCAN": [0.13, 0.12]}, "top_over_the_lowest_form_eV": {"r²SCAN": 0.57}}, {"hop": 4, "between_forms": ["one that isn't listed", "E"], "atoms_that_move_A": [["Ag", 2.22], ["Te", 2.08], ["Ag", 1.84], ["Ag", 1.0], ["Ag", 0.93], ["Ag", 0.85]], "Te_at_the_top": {"height_A": 1.84, "neighbours_A": {"Ag": [2.8, 2.81, 2.83, 2.94, 2.98, 3.04, 3.15, 3.31, 3.35, 3.46]}, "next_atom_beyond_those_A": 3.64, "Voronoi_volume_A3": 21.5, "Bader_charge_e": -0.2}, "top_over_the_lowest_form_eV": {"r²SCAN": 0.59}}, {"hop": 5, "between_forms": ["H", "one that isn't listed"], "atoms_that_move_A": [["Ag", 1.57], ["Ag", 1.56], ["Ag", 1.22]], "Ag_at_the_top": {"height_A": 1.99, "neighbours_A": {"Ag": [2.73, 2.76, 2.81, 2.88, 2.89, 2.9, 2.94, 2.95, 2.99]}, "next_atom_beyond_those_A": 3.61, "Voronoi_volume_A3": 19.2, "Bader_charge_e": -0.01}, "top": "A saddle that converged only to 0.15 eV/Å.", "top_over_the_lowest_form_eV": {"r²SCAN": 0.63}}, {"hop": 6, "between_forms": ["H", "G"], "atoms_that_move_A": [["Ag", 2.02], ["Te", 1.47], ["Ag", 0.99]], "Te_at_the_top": {"height_A": 1.01, "neighbours_A": {"Ag": [2.81, 2.84, 2.84, 2.88, 2.91, 3.09, 3.15, 3.19, 3.34, 3.35]}, "next_atom_beyond_those_A": 3.65, "Voronoi_volume_A3": 21.0, "Bader_charge_e": -0.21}, "top_over_its_two_ends_eV": {"r²SCAN": [0.08, 0.11]}, "top_over_the_lowest_form_eV": {"r²SCAN": 0.68}}, {"hop": 7, "between_forms": ["F", "D"], "atoms_that_move_A": [["Ag", 2.09], ["Ag", 2.09]], "Ag_at_the_top": {"height_A": 0.76, "neighbours_A": {"Ag": [2.67, 2.69, 2.7, 2.7, 2.86, 2.91, 2.92, 2.97]}, "next_atom_beyond_those_A": 3.27, "Voronoi_volume_A3": 18.3, "Bader_charge_e": -0.02}, "top_over_its_two_ends_eV": {"r²SCAN": [0.16, 0.25]}, "top_over_the_lowest_form_eV": {"r²SCAN": 0.69}}], "lowest_route_along_[001]": {"hops_in_a_repeat": 5, "repeat_A": {"[001]": 4.11, "[1-30]": 0.0}, "highest_hop": 3, "migration_barrier_eV": {"r²SCAN": 0.57, "PBEsol": 0.66, "RPBE": 0.44}}, "lowest_route_along_[1-30]": {"hops_in_a_repeat": 7, "repeat_A": {"[001]": 0.0, "[1-30]": 6.49}, "highest_hop": 7, "migration_barrier_eV": {"r²SCAN": 0.69, "PBEsol": 0.84, "RPBE": 0.56}}}], "result": {"in the perfect crystal": {"carried_in_r²SCAN_by": "Te in place of Ag, with one Ag vacancy", "activation_energy_eV": {"r²SCAN": 1.19, "PBEsol": 1.45, "RPBE": 0.99}}, "along [001]": {"carried_in_r²SCAN_by": "Te as an interstitial, or on a site beside an interstitial Ag atom", "activation_energy_eV": {"r²SCAN": 0.81, "PBEsol": 0.96, "RPBE": 0.7}}, "along [1-30]": {"carried_in_r²SCAN_by": "Te as an interstitial, or on a site beside an interstitial Ag atom", "activation_energy_eV": {"r²SCAN": 0.93, "PBEsol": 1.14, "RPBE": 0.8}}, "segregation_energy_eV_negative_if_bound": {"r²SCAN": -0.64, "PBEsol": -0.7, "RPBE": -0.47}, "easiest_top_over_the_lowest_state_in_the_perfect_crystal_eV": {"r²SCAN": 0.17, "PBEsol": 0.27, "RPBE": 0.23}, "easiest_direction_less_the_perfect_crystal_eV": {"r²SCAN": -0.38, "PBEsol": -0.49, "RPBE": -0.29}, "agreement": "The methods agree on the sign. In r²SCAN, PBEsol and RPBE the activation energy is lower along the boundary. They span 0.20 eV, or 41% of the largest.", "with_the_segregation_energy_counted": {"about": "That difference plus the segregation energy is the change in the activation energy of the flux of Te, while it's dilute and in equilibrium with the perfect crystal. A strongly bound one soon fills its sites, and then gains less.", "easiest_direction_less_the_perfect_crystal_eV": {"r²SCAN": -1.03, "PBEsol": -1.19, "RPBE": -0.76}, "agreement": "The methods agree on the sign. In r²SCAN, PBEsol and RPBE that flux has a lower activation energy along the boundary. They span 0.43 eV, or 36% of the largest."}, "log10_rates": {"about": "The common logarithm of (kT/h) exp(−E/kT), per second, with that activation energy as E. The prefactor is assumed, and entropies and correlation are left out, so it may be off by a few powers of ten.", "at_100_C": {"easiest direction": {"r²SCAN": 2.0, "PBEsol": -0.1, "RPBE": 3.4, "spread": 3.5}, "perfect crystal": {"r²SCAN": -3.2, "PBEsol": -6.7, "RPBE": -0.5, "spread": 6.2}}, "at_400_C": {"easiest direction": {"r²SCAN": 7.1, "PBEsol": 6.0, "RPBE": 7.9, "spread": 1.9}, "perfect crystal": {"r²SCAN": 4.2, "PBEsol": 2.3, "RPBE": 5.7, "spread": 3.4}}}}, "structures": {"of": "Te as an interstitial, or on a site beside an interstitial Ag atom, at the boundary, relaxed in r²SCAN", "cell_A": [[8.2101, 6.4907, 0.0], [-8.2101, 6.4907, 0.0], [0.0, 0.0, 26.7494]], "boundary_at_z_A": 13.37, "symbols": "Ag Ag Ag Ag Ag Ag Ag Ag Ag Ag Ag Ag Ag Ag Ag Ag Ag Ag Ag Ag Ag Ag Ag Ag Ag Ag Ag Ag Ag Ag Ag Ag Ag Ag Ag Ag Ag Ag Ag Ag Ag Ag Ag Ag Ag Ag Ag Ag Ag Ag Ag Ag Ag Ag Ag Ag Ag Ag Ag Ag Ag Ag Ag Ag Ag Ag Ag Ag Ag Ag Ag Ag Ag Ag Ag Ag Ag Ag Ag Ag Ag Ag Ag Ag Ag Ag Ag Ag Ag Ag Ag Ag Ag Ag Ag Ag Ag Ag Ag Ag Ag Ag Ag Ag Ag Ag Ag Ag Ag Ag Ag Ag Ag Ag Ag Ag Ag Ag Ag Ag Ag Ag Ag Ag Ag Ag Ag Ag Ag Ag Ag Ag Ag Ag Ag Ag Ag Ag Ag Ag Ag Ag Ag Ag Ag Ag Ag Ag Ag Ag Ag Ag Ag Ag Ag Ag Ag Ag Ag Ag Te", "lowest_form_A": [[-3.08, 10.75, 0.0], [-1.03, 8.63, 0.0], [-3.08, 6.84, 1.32], [-1.03, 11.35, 1.8], [-1.03, 11.35, 24.95], [-3.08, 6.84, 25.42], [1.03, 4.26, 0.0], [3.08, 2.14, 0.0], [1.03, 0.36, 1.32], [3.08, 4.86, 1.8], [3.08, 4.86, 24.95], [1.03, 0.36, 25.42], [1.03, 10.75, 0.0], [3.08, 8.63, 0.0], [1.03, 6.84, 1.32], [3.08, 11.35, 1.8], [3.08, 11.35, 24.95], [1.03, 6.84, 25.42], [5.13, 10.75, 0.0], [7.18, 8.63, 0.0], [5.13, 6.84, 1.32], [7.18, 11.35, 1.8], [7.18, 11.35, 24.95], [5.13, 6.84, 25.42], [-3.08, 9.41, 2.41], [-1.03, 7.51, 3.1], [-3.08, 11.99, 3.77], [-1.03, 10.07, 4.39], [-3.08, 8.12, 5.02], [-1.04, 12.66, 5.7], [-3.08, 10.71, 6.34], [-1.05, 8.78, 6.98], [-3.08, 6.84, 7.63], [-1.08, 11.37, 8.31], [-1.05, 7.5, 9.57], [-3.08, 12.07, 10.38], [-0.63, 12.58, 12.06], [-3.08, 8.11, 11.6], [-3.08, 12.97, 13.17], [-0.98, 8.61, 13.39], [-3.08, 10.38, 13.77], [-0.9, 12.52, 14.76], [-3.08, 7.97, 15.24], [-1.0, 9.96, 15.86], [-3.08, 11.89, 16.49], [-1.02, 7.4, 17.21], [-3.08, 9.34, 17.82], [-1.04, 11.29, 18.46], [-3.08, 6.76, 19.14], [-1.03, 8.71, 19.78], [-3.08, 10.66, 20.41], [-1.03, 12.61, 21.06], [-3.08, 8.08, 21.73], [-1.03, 10.04, 22.36], [-3.08, 11.96, 22.98], [-1.03, 7.48, 23.65], [-3.08, 9.4, 24.34], [1.02, 2.92, 2.41], [3.08, 1.02, 3.09], [1.03, 5.5, 3.77], [3.08, 3.58, 4.39], [1.03, 1.64, 5.01], [3.09, 6.17, 5.7], [1.04, 4.24, 6.34], [3.1, 2.29, 6.98], [1.02, 0.35, 7.57], [3.13, 4.88, 8.32], [1.05, 2.92, 8.88], [3.1, 1.01, 9.57], [1.0, 5.5, 10.05], [3.12, 3.6, 10.96], [1.04, 1.76, 11.51], [2.67, 6.09, 12.06], [3.03, 2.12, 13.39], [1.0, 4.18, 13.54], [2.96, 6.03, 14.76], [1.0, 1.57, 15.22], [3.06, 3.47, 15.86], [1.01, 5.41, 16.6], [3.08, 0.91, 17.21], [1.04, 2.84, 17.86], [3.1, 4.8, 18.46], [1.02, 0.27, 19.16], [3.09, 2.22, 19.78], [1.03, 4.17, 20.42], [3.09, 6.12, 21.06], [1.03, 1.59, 21.73], [3.08, 3.54, 22.36], [1.03, 5.47, 22.98], [3.08, 0.99, 23.65], [1.03, 2.9, 24.34], [1.03, 9.41, 2.41], [3.08, 7.5, 3.11], [1.02, 11.99, 3.77], [3.07, 10.07, 4.38], [1.02, 8.13, 5.01], [3.08, 12.68, 5.67], [1.01, 10.73, 6.35], [3.07, 8.77, 6.96], [1.02, 6.84, 7.58], [3.1, 11.38, 8.24], [0.99, 9.41, 8.89], [3.06, 7.49, 9.56], [1.05, 11.99, 10.04], [2.98, 10.1, 10.84], [1.01, 8.24, 11.51], [2.86, 12.64, 12.02], [3.12, 8.63, 13.37], [1.05, 10.67, 13.52], [3.0, 12.56, 14.74], [1.05, 8.06, 15.22], [3.04, 9.98, 15.89], [1.04, 11.9, 16.6], [3.06, 7.41, 17.23], [1.01, 9.33, 17.86], [3.08, 11.29, 18.49], [1.03, 6.76, 19.16], [3.08, 8.71, 19.8], [1.02, 10.66, 20.42], [3.08, 12.62, 21.07], [1.02, 8.09, 21.74], [3.07, 10.04, 22.37], [1.02, 11.96, 22.98], [3.08, 7.48, 23.64], [1.03, 9.4, 24.34], [5.13, 9.4, 2.42], [7.18, 7.5, 3.11], [5.13, 11.99, 3.75], [7.19, 10.07, 4.38], [5.13, 8.12, 5.03], [7.18, 12.68, 5.67], [5.13, 10.73, 6.28], [7.19, 8.78, 6.95], [5.13, 6.83, 7.65], [7.16, 11.38, 8.24], [5.13, 9.47, 8.82], [7.2, 7.5, 9.56], [5.13, 12.0, 10.24], [7.27, 10.1, 10.84], [5.13, 8.36, 11.31], [7.39, 12.63, 12.02], [7.14, 8.63, 13.37], [-1.06, 10.09, 10.96], [7.26, 12.56, 14.74], [5.13, 8.09, 15.39], [7.23, 9.98, 15.9], [5.13, 11.89, 16.57], [7.2, 7.41, 17.23], [5.13, 9.36, 17.88], [7.18, 11.29, 18.49], [5.13, 6.75, 19.13], [7.19, 8.71, 19.8], [5.13, 10.66, 20.44], [7.18, 12.62, 21.07], [5.13, 8.08, 21.73], [7.19, 10.04, 22.37], [5.13, 11.96, 22.99], [7.18, 7.48, 23.64], [5.13, 9.39, 24.34], [-3.08, 9.44, 8.98], [5.12, 11.06, 13.25]], "top_of_the_easiest_route_A": [[-3.08, 10.75, 0.0], [-1.03, 8.63, 0.0], [-3.08, 6.84, 1.32], [-1.03, 11.35, 1.8], [-1.03, 11.35, 24.95], [-3.08, 6.84, 25.42], [1.03, 4.26, 0.0], [3.08, 2.14, 0.0], [1.03, 0.36, 1.32], [3.08, 4.86, 1.8], [3.08, 4.86, 24.95], [1.03, 0.36, 25.42], [1.03, 10.75, 0.0], [3.08, 8.63, 0.0], [1.03, 6.84, 1.32], [3.08, 11.35, 1.8], [3.08, 11.35, 24.95], [1.03, 6.84, 25.42], [5.13, 10.75, 0.0], [7.18, 8.63, 0.0], [5.13, 6.84, 1.32], [7.18, 11.35, 1.8], [7.18, 11.35, 24.95], [5.13, 6.84, 25.42], [-3.08, 9.39, 2.41], [-1.03, 7.48, 3.11], [-3.09, 11.96, 3.75], [-1.02, 10.03, 4.38], [-3.08, 8.07, 5.02], [-1.04, 12.62, 5.64], [-3.09, 10.65, 6.29], [-1.04, 8.67, 6.98], [-3.07, 6.74, 7.66], [-1.04, 11.28, 8.19], [-3.1, 9.32, 8.81], [-1.11, 7.38, 9.72], [-3.08, 11.87, 10.09], [-2.84, 9.38, 11.56], [-3.1, 6.94, 12.8], [-0.99, 8.62, 13.57], [-3.05, 10.91, 13.92], [-0.97, 12.72, 14.74], [-3.1, 8.2, 15.33], [-1.01, 10.13, 15.93], [-3.06, 12.04, 16.58], [-1.01, 7.52, 17.23], [-3.08, 9.46, 17.87], [-1.01, 11.39, 18.51], [-3.06, 6.85, 19.14], [-1.01, 8.79, 19.79], [-3.07, 10.73, 20.43], [-1.01, 12.68, 21.08], [-3.07, 8.14, 21.73], [-1.02, 10.07, 22.37], [-3.07, 12.0, 22.99], [-1.02, 7.51, 23.65], [-3.08, 9.41, 24.34], [1.03, 2.9, 2.4], [3.08, 0.99, 3.1], [1.01, 5.46, 3.76], [3.07, 3.54, 4.38], [1.01, 1.6, 4.99], [3.05, 6.12, 5.66], [0.99, 4.16, 6.33], [3.07, 2.18, 6.95], [1.02, 0.29, 7.49], [3.05, 4.78, 8.21], [0.98, 2.77, 8.85], [3.2, 0.91, 9.68], [1.0, 5.38, 10.11], [2.88, 3.48, 10.74], [0.98, 1.55, 11.57], [3.32, 5.81, 12.12], [3.12, 2.34, 13.3], [1.11, 4.32, 13.69], [3.06, 6.23, 14.75], [1.07, 1.68, 15.17], [3.07, 3.62, 15.86], [1.03, 5.52, 16.57], [3.08, 1.03, 17.24], [1.04, 2.94, 17.83], [3.08, 4.89, 18.49], [1.04, 0.35, 19.16], [3.08, 2.3, 19.8], [1.03, 4.24, 20.42], [3.08, 6.19, 21.07], [1.03, 1.64, 21.74], [3.08, 3.59, 22.37], [1.03, 5.5, 22.98], [3.08, 1.02, 23.65], [1.03, 2.92, 24.34], [1.02, 9.39, 2.41], [3.07, 7.48, 3.1], [1.03, 11.96, 3.77], [3.07, 10.02, 4.38], [1.01, 8.07, 5.02], [3.1, 12.61, 5.67], [1.03, 10.65, 6.32], [3.06, 8.68, 6.97], [0.98, 6.74, 7.61], [3.11, 11.31, 8.28], [1.03, 9.29, 8.84], [3.05, 7.34, 9.6], [1.04, 12.12, 9.97], [3.06, 9.91, 10.85], [1.21, 7.56, 11.88], [2.73, 12.36, 12.1], [3.13, 8.76, 13.42], [1.07, 10.82, 13.95], [3.11, 12.71, 14.74], [1.08, 8.14, 15.31], [3.13, 10.1, 15.88], [1.06, 12.04, 16.58], [3.11, 7.51, 17.25], [1.05, 9.45, 17.86], [3.1, 11.38, 18.49], [1.04, 6.84, 19.15], [3.1, 8.79, 19.8], [1.04, 10.73, 20.43], [3.09, 12.68, 21.07], [1.03, 8.13, 21.74], [3.09, 10.08, 22.36], [1.04, 11.99, 22.98], [3.08, 7.51, 23.65], [1.03, 9.41, 24.34], [5.12, 9.39, 2.4], [7.18, 7.49, 3.09], [5.13, 11.95, 3.75], [7.16, 10.03, 4.37], [5.1, 8.08, 5.0], [7.16, 12.59, 5.68], [5.11, 10.65, 6.32], [7.13, 8.72, 6.94], [5.09, 6.74, 7.57], [7.12, 11.29, 8.29], [5.07, 9.32, 8.9], [7.1, 7.38, 9.49], [5.1, 11.87, 10.37], [7.16, 9.86, 10.77], [5.08, 8.03, 11.55], [7.39, 12.17, 12.12], [7.18, 8.77, 13.34], [5.13, 10.75, 13.65], [7.19, 12.62, 14.77], [5.17, 8.15, 15.24], [7.2, 10.06, 15.84], [5.15, 12.01, 16.58], [7.22, 7.52, 17.23], [5.16, 9.43, 17.84], [7.2, 11.38, 18.47], [5.15, 6.84, 19.15], [7.2, 8.79, 19.79], [5.15, 10.73, 20.42], [7.19, 12.68, 21.06], [5.14, 8.14, 21.74], [7.19, 10.07, 22.37], [5.14, 12.0, 22.98], [7.19, 7.51, 23.66], [5.14, 9.41, 24.34], [-1.15, 12.63, 12.05], [-0.12, 10.02, 11.36]]}, "run_times": ["search for forms and paths on the learned potential PET-MAD, 20 runs (107 to 161 atoms): 2 to 2,452 s each on 8 vCPUs (AMD EPYC, Intel Xeon).", "search for forms and paths on the learned potential PET-MAD, 2 runs (159 to 161 atoms): 1,707 to 7,132 s each on 16 vCPUs (AMD EPYC).", "r²SCAN relaxations of forms, paths and saddles in the DFT code, 68 runs (159 to 161 atoms): 76 to 6,430 s each on 16 vCPUs (AMD EPYC, AMD EPYC 9755, Intel Xeon, Intel Xeon 6975P-C, Intel Xeon Platinum 8375C, Intel Xeon Platinum 8488C).", "r²SCAN single point, with a search for lower electronic states, in the DFT code, 4 runs (107 to 160 atoms): 33 to 41 s each on one H200.", "PBEsol stresses of the perfect crystal, for its lattice, in the DFT code (1 atoms): 7 s on 16 vCPUs (AMD EPYC).", "PBEsol single point, with a search for lower electronic states, in the DFT code, 5 runs (107 to 160 atoms): 19 to 25 s each on one H200.", "RPBE stresses of the perfect crystal, for its lattice, in the DFT code (1 atoms): 5 s on 16 vCPUs (AMD EPYC).", "RPBE single point, with a search for lower electronic states, in the DFT code, 4 runs (107 to 160 atoms): 11 to 32 s each on one H200.", "r²SCAN single point, with a search for lower electronic states, in the DFT code, 31 runs (108 to 161 atoms): 186 to 3,065 s each on 16 vCPUs (AMD EPYC, Intel Xeon).", "PBEsol single point, with a search for lower electronic states, in the DFT code, 10 runs (108 to 161 atoms): 62 to 1,447 s each on 16 vCPUs (AMD EPYC, Intel Xeon).", "RPBE single point, with a search for lower electronic states, in the DFT code, 10 runs (108 to 161 atoms): 65 to 1,220 s each on 16 vCPUs (AMD EPYC, Intel Xeon).", "r²SCAN relaxations of forms, paths and saddles in the DFT code, 5 runs (107 to 108 atoms): 173 to 516 s each on 8 vCPUs (AMD EPYC).", "RPBE single point, with a search for lower electronic states, in the DFT code (108 atoms): 14 s on one H100.", "r²SCAN single point, with a search for lower electronic states, in the DFT code, 3 runs (107 atoms): 35 s each on one H100."]}